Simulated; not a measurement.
{"material": "Pm-3m LaAlO₃(110) on P-4m2 Ga₂AsP(100) [zincblende (110)]", "family": "junctions of semiconductors and insulators", "design": {"substrate": "Ga2AsP", "film": "LaAlO3 Pm-3m", "fit": 1}, "method": "One abrupt interface between two stoichiometric slabs in vacuum, at 0 K, with the film strained to the substrate. Indices are on the axes of each space group's standard setting. Each crystal was relaxed beforehand in r²SCAN+rVV10 in VASP. The learned potential PET-MAD ranked its faces and endings, and with D3 chose the arrangement, and but for magnetic metals and some other magnets set the film's thinning and inner displacements and each slab's far face, which DFT holds as they are. r²SCAN+rVV10 in our DFT code (PAW, 480 eV, dipole correction) relaxed up to 6 Å on each side of the interface, and the same atoms of each slab alone, for up to three pairs of endings. The values are those of the pair with the highest work of separation less the cost of its two cuts, which is the potential's less what the bare slabs gain in DFT. Band edges are those of the unstrained bulk crystals in HSE06, plus any spin–orbit shift from r²SCAN in VASP, lined up by the atoms' potentials in each slab's middle, and followed to the interface along any field there.", "check_against_measurements": {"summary": "The valence offsets were compared with published measurements on 103 pairs, whatever face was measured, and the conduction offsets on 40, many of them derived from measured gaps. They were 0.91 and 0.93 eV off (root mean square). Half of the valence offsets were within 0.38 eV, but 19 missed by over 1 eV, and the worst by 3.9 eV. Sorted afterwards, those with a face that is said to be made neutral by a partly filled plane, or with a warning of a field, did no better than predicting no change, and those with a gap of over 6 eV were about 1.2 eV off. The work and the dipole are unchecked. About a fifth of the library was added after this comparison: most of its magnets, ordered alloys and semimetals, every crystal of over 24 atoms, and those with Pr, Nd or a noble gas.", "properties": {"valence offset": {"bar": "missed, with a mean error in a change of 0.92 eV, against a bar of 0.35 and 1.76 for predicting no change", "least_change_taken_as_resolved": "0.95 eV"}, "conduction offset": {"bar": "missed, with a mean error in a change of 0.70 eV, against a bar of 0.35 and 1.42 for predicting no change", "least_change_taken_as_resolved": "0.95 eV"}}}, "warnings": ["Under this face, Ga₂AsP's ordered cell has planes with unlike shares of As and P, where a random alloy's are alike. So its bare levels and the values belong to this ordering and ending, and needn't be the alloy's.", "Ga₂AsP is a small ordered cell, which stands for a crystal whose mixed atoms are usually disordered. Its gap and band edges may differ from a random one's by a few tenths of an eV.", "Nothing tests how far the two crystals would react in time, or whether this interface could be grown. Other faces, endings or oxygen contents can give very different values."], "caution": "Some of these results are doubtful; see the notes after them.", "substrate": {"formula": "Ga2AsP", "space_group": "P-4m2", "lattice_lengths_A": [3.912, 3.912, 5.561], "face": "(100)", "cells_in_the_ending": 1, "outer_planes_before_relaxing": "GaP, GaAs at 2.0 Å", "on_the_relaxed_bare_face": "each element's outermost atom lies at a depth of 0.0 Å for P, 0.5 Å for Ga and 2.1 Å for As", "hse06_gap_eV": 1.76, "r2scan_rvv10_gap_without_spin_orbit_coupling_eV": 1.45, "spin_orbit_coupling_included": true, "bare_ionisation_energy_eV": 5.4, "bare_electron_affinity_eV": 3.64}, "film": {"formula": "LaAlO3", "space_group": "Pm-3m", "lattice_lengths_A": [3.775, 3.775, 3.775], "face": "(110)", "cells_in_the_ending": 1, "outer_planes_before_relaxing": "O, LaAlO at 1.3 Å, O₂ at 2.7 Å (the cut goes through a plane of O₂, and leaves it partly filled, with O)", "on_the_relaxed_bare_face": "each element's outermost atom lies at a depth of 0.0 Å for O, 0.9 Å for La and 1.1 Å for Al", "note": "The lattice lengths are the unstrained crystal's, and the bare levels the strained film's.", "hse06_gap_eV": 4.87, "r2scan_rvv10_gap_without_spin_orbit_coupling_eV": 4.0, "spin_orbit_coupling_included": true, "bare_ionisation_energy_eV": 7.26, "bare_electron_affinity_eV": 2.39}, "fit": "1 cell of LaAlO₃(110) on 1 of Ga₂AsP(100), with [001] along [010], in 21.8 Å² and 59 atoms; the film is strained by +4.2% and +3.6% in the plane and −1.6% along its normal", "values": {"valence_offset_eV": -3.82, "conduction_offset_eV": -0.71, "work_of_separation_J_per_m2": 1.64, "shortest_distance_across_A": 1.95, "interface_dipole_eV": -1.96, "alignment": "staggered (type II), with the lower conduction edge in LaAlO₃ and the higher valence edge in Ga₂AsP"}, "standard_errors": {}, "definitions": {"valence_offset_eV": "The film's valence edge less the substrate's.", "conduction_offset_eV": "The film's conduction edge less the substrate's.", "work_of_separation_J_per_m2": "The energy to part the interface into two relaxed slabs, with the film still strained.", "shortest_distance_across_A": "The shortest distance between an atom of the substrate and one of the film.", "interface_dipole_eV": "How far joining raises the film's levels against the substrate's, from where a common vacuum level puts them."}, "search": ["the learned potential PET-MAD, with D3's dispersion, relaxed 32 placings of 2 pairs of endings, and has a work of separation of 1.72 J/m² for this one", "Ga₂AsP ends, before relaxing and in one cell of its face, in GaP, GaAs at 2.0 Å", "LaAlO₃ ends, before relaxing and in one cell of its face, in O, LaAlO at 1.3 Å, O₂ at 2.7 Å (the cut goes through a plane of O₂, and leaves it partly filled, with O)", "Ga₂AsP's indices are on its ordered cell's axes, and its (100) is the (110) face of its parent zincblende"], "other_endings": ["in the same DFT with Ga₂AsP ending in GaAs, GaP at 2.0 Å, which ranks 0.10 J/m² behind: valence offset −3.77 eV, conduction offset −0.66 eV, dipole −1.90 eV and work of separation 1.54 J/m², with a bare ionisation energy of 5.39 eV for Ga₂AsP and O–Ga nearest across (its joined cell's furthest atom, of O, moved 0.43 Å)"], "bonding": "shortest distance across 1.95 Å (O–Ga, the film's atom first); contacts within 1.17 times their covalent radii and 0.7 Å of both atoms' shortest: O–Ga 4.6 per nm² at 1.95 Å, La–P 4.6 per nm² at 3.12 Å", "structure": {"cell_A": [[3.912, 0.0, 0.0], [0.0, 5.561, 0.0], [0.0, 0.0, 56.0]], "symbols": "Ga As Ga P Ga As Ga P Ga As Ga P Ga As Ga P Ga As Ga P Ga As Ga P O La Al O O O La Al O O O La Al O O O La Al O O O La Al O O O La Al O O O La Al O O", "substrate_atoms": 24, "positions_from_the_learned_potential_A": [[1.96, 4.55, 8.12], [0.0, 0.17, 7.38], [0.01, 1.43, 9.5], [1.96, 2.78, 9.65], [1.96, 4.15, 11.6], [0.0, 0.04, 11.54], [0.0, 1.44, 13.53], [1.96, 2.78, 13.53], [1.96, 4.12, 15.48], [0.0, 0.0, 15.48], [0.0, 1.44, 17.44], [1.96, 2.78, 17.44], [1.96, 4.12, 19.4], [0.0, 0.0, 19.4], [0.0, 1.44, 21.35], [1.96, 2.78, 21.35], [1.96, 4.12, 23.31], [0.0, 0.0, 23.31], [3.91, 1.44, 25.27], [1.95, 2.78, 25.25], [1.95, 4.1, 27.24], [3.9, 5.54, 27.21], [3.9, 1.51, 29.08], [1.95, 2.87, 29.23], [3.9, 0.04, 48.62], [1.95, 4.65, 47.69], [3.9, 1.51, 47.52], [1.95, 1.66, 47.56], [3.9, 3.17, 46.58], [3.9, 0.41, 46.08], [1.94, 1.72, 45.0], [3.9, 4.44, 45.01], [1.95, 4.38, 45.02], [3.9, 0.12, 43.57], [3.9, 2.93, 43.8], [1.95, 4.43, 42.38], [3.9, 1.65, 42.38], [1.95, 1.65, 42.38], [3.9, 3.04, 41.07], [3.9, 0.26, 41.07], [1.95, 1.65, 39.75], [3.9, 4.43, 39.75], [1.95, 4.43, 39.75], [3.9, 0.26, 38.44], [3.9, 3.04, 38.44], [1.95, 4.43, 37.13], [3.9, 1.65, 37.13], [1.95, 1.65, 37.13], [3.9, 2.95, 35.67], [3.9, 0.18, 35.88], [1.94, 1.6, 34.59], [3.9, 4.45, 34.45], [1.95, 4.45, 34.48], [3.9, 0.42, 33.35], [3.9, 3.38, 32.81], [1.95, 4.73, 31.78], [3.9, 1.7, 32.06], [1.94, 1.69, 32.16], [3.9, 0.49, 30.71]], "relaxed_positions_A": [[1.96, 4.55, 8.12], [0.0, 0.17, 7.38], [0.01, 1.43, 9.5], [1.96, 2.78, 9.65], [1.96, 4.15, 11.6], [0.0, 0.04, 11.54], [0.0, 1.44, 13.53], [1.96, 2.78, 13.53], [1.96, 4.12, 15.48], [0.0, 0.0, 15.48], [0.0, 1.44, 17.44], [1.96, 2.78, 17.44], [1.96, 4.12, 19.4], [0.0, 0.0, 19.4], [0.0, 1.44, 21.35], [1.96, 2.78, 21.35], [1.96, 4.12, 23.31], [0.0, 0.0, 23.31], [3.91, 1.43, 25.27], [1.95, 2.78, 25.26], [1.95, 4.09, 27.24], [3.91, 5.54, 27.22], [3.91, 1.5, 29.08], [1.95, 2.87, 29.25], [3.9, 0.05, 48.63], [1.95, 4.66, 47.7], [3.91, 1.52, 47.52], [1.95, 1.67, 47.57], [3.91, 3.18, 46.59], [3.91, 0.42, 46.08], [1.94, 1.74, 45.01], [3.91, 4.45, 45.02], [1.95, 4.39, 45.03], [3.91, 0.13, 43.58], [3.91, 2.95, 43.81], [1.95, 4.45, 42.39], [3.9, 1.67, 42.39], [1.95, 1.67, 42.39], [3.9, 3.06, 41.07], [3.9, 0.28, 41.07], [1.95, 1.67, 39.76], [3.9, 4.45, 39.76], [1.95, 4.45, 39.76], [3.9, 0.28, 38.45], [3.9, 3.06, 38.45], [1.95, 4.45, 37.13], [3.9, 1.67, 37.13], [1.95, 1.67, 37.13], [3.91, 2.96, 35.69], [3.91, 0.17, 35.91], [1.95, 1.64, 34.57], [3.91, 4.47, 34.46], [1.95, 4.44, 34.5], [3.91, 0.45, 33.38], [3.91, 3.37, 32.83], [1.95, 4.73, 31.76], [3.9, 1.7, 32.06], [1.95, 1.69, 32.16], [3.91, 0.45, 30.73]], "largest_force_eV_per_A": 0.032}, "notes_on_the_results": {"warnings": ["In the slab of LaAlO₃, the elements' potentials have shifted from the bulk's by amounts that differ by 0.32 eV, and their mean places its edges.", "LaAlO₃'s bare levels, and so the dipole, are those of its partly filled plane, and may be far from a real surface's. So may the line-up, where the crystals hardly bond."]}, "run_times": ["structure search with the learned potential PET-MAD and D3 (59 atoms): 128 s on 16 vCPUs (AMD EPYC).", "r²SCAN+rVV10 potentials and edges of a bulk crystal in our DFT code, 2 runs (4 to 5 atoms): 4 to 7 s each on 16 vCPUs (AMD EPYC, Intel Xeon).", "HSE06 band edges of a bulk crystal in our DFT code, 2 runs (4 to 5 atoms): 5 to 6 s each on 16 vCPUs (AMD EPYC).", "r²SCAN+rVV10 relaxation of a slab in our DFT code, 5 runs (24 to 59 atoms): 34 to 176 s each on 16 vCPUs (AMD EPYC, Intel Xeon).", "r²SCAN+rVV10 single point of a slab in our DFT code, 5 runs (24 to 59 atoms): 19 to 78 s each on 16 vCPUs (AMD EPYC, Intel Xeon)."]}